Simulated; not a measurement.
{"material": "F-43m CdSe(110) on R-3m BaGeF₆(01-12)", "family": "junctions of semiconductors and insulators", "design": {"substrate": "BaGeF6", "film": "CdSe F-43m", "fit": 1}, "method": "One abrupt interface between two stoichiometric slabs in vacuum, at 0 K, with the film strained to the substrate. Indices are on the axes of each space group's standard setting. Each crystal was relaxed beforehand in r²SCAN+rVV10 in VASP. The learned potential PET-MAD ranked its faces and endings, and with D3 chose the arrangement, and but for magnetic metals and some other magnets set the film's thinning and inner displacements and each slab's far face, which DFT holds as they are. r²SCAN+rVV10 in our DFT code (PAW, 480 eV, dipole correction) relaxed up to 6 Å on each side of the interface, and the same atoms of each slab alone, for up to three pairs of endings. The values are those of the pair with the highest work of separation less the cost of its two cuts, which is the potential's less what the bare slabs gain in DFT. Band edges are those of the unstrained bulk crystals in HSE06, plus any spin–orbit shift from r²SCAN in VASP, lined up by the atoms' potentials in each slab's middle, and followed to the interface along any field there.", "check_against_measurements": {"summary": "The valence offsets were compared with published measurements on 103 pairs, whatever face was measured, and the conduction offsets on 40, many of them derived from measured gaps. They were 0.91 and 0.93 eV off (root mean square). Half of the valence offsets were within 0.38 eV, but 19 missed by over 1 eV, and the worst by 3.9 eV. Sorted afterwards, those with a face that is said to be made neutral by a partly filled plane, or with a warning of a field, did no better than predicting no change, and those with a gap of over 6 eV were about 1.2 eV off. The work and the dipole are unchecked. About a fifth of the library was added after this comparison: most of its magnets, ordered alloys and semimetals, every crystal of over 24 atoms, and those with Pr, Nd or a noble gas.", "properties": {"valence offset": {"bar": "missed, with a mean error in a change of 0.92 eV, against a bar of 0.35 and 1.76 for predicting no change", "least_change_taken_as_resolved": "0.95 eV"}, "conduction offset": {"bar": "missed, with a mean error in a change of 0.70 eV, against a bar of 0.35 and 1.42 for predicting no change", "least_change_taken_as_resolved": "0.95 eV"}}}, "known_limit": "Our DFT code often warns that a k-mesh, which is shifted off Γ, lacks the crystal's symmetry. For 107 bulk crystals with that warning, the HSE06 gaps were within 0.1 eV of VASP's. Its effect on the slabs is untested.", "warnings": ["Nothing tests how far the two crystals would react in time, or whether this interface could be grown. Other faces, endings or oxygen contents can give very different values."], "caution": "Some of these results are doubtful; see the notes after them.", "substrate": {"formula": "BaGeF6", "space_group": "R-3m", "lattice_lengths_A": [7.271, 7.271, 7.058], "face": "(01-12)", "cells_in_the_ending": 1, "outer_planes_before_relaxing": "F, F₂ at 1.1 Å, BaGe at 1.6 Å, F₂ at 2.2 Å (the cut goes through a plane of F₂, and leaves it partly filled, with F)", "on_the_relaxed_bare_face": "each element's outermost atom lies at a depth of 0.0 Å for F, 1.5 Å for Ge and 1.8 Å for Ba", "hse06_gap_eV": 8.56, "r2scan_rvv10_gap_without_spin_orbit_coupling_eV": 7.0, "spin_orbit_coupling_included": true, "bare_ionisation_energy_eV": 10.55, "bare_electron_affinity_eV": 1.99}, "film": {"formula": "CdSe", "space_group": "F-43m", "lattice_lengths_A": [6.111, 6.111, 6.111], "face": "(110)", "cells_in_the_ending": 1, "outer_planes_before_relaxing": "CdSe, CdSe at 2.2 Å", "on_the_relaxed_bare_face": "each element's outermost atom lies at a depth of 0.0 Å for Se and 0.7 Å for Cd", "note": "The lattice lengths are the unstrained crystal's, and the bare levels the strained film's.", "hse06_gap_eV": 1.39, "r2scan_rvv10_gap_without_spin_orbit_coupling_eV": 1.01, "spin_orbit_coupling_included": true, "bare_ionisation_energy_eV": 6.14, "bare_electron_affinity_eV": 4.75}, "fit": "4 cells of CdSe(110) on 3 of BaGeF₆(01-12), with [1-10] along [2-201], in 105.0 Å² and 232 atoms; the film is strained by +3.0% and −3.6% in the plane and +0.5% along its normal", "values": {"valence_offset_eV": 4.82, "conduction_offset_eV": -2.35, "work_of_separation_J_per_m2": 0.31, "shortest_distance_across_A": 2.32, "interface_dipole_eV": 0.42, "alignment": "straddling (type I), with the lower conduction edge in CdSe and the higher valence edge in CdSe"}, "standard_errors": {}, "definitions": {"valence_offset_eV": "The film's valence edge less the substrate's.", "conduction_offset_eV": "The film's conduction edge less the substrate's.", "work_of_separation_J_per_m2": "The energy to part the interface into two relaxed slabs, with the film still strained.", "shortest_distance_across_A": "The shortest distance between an atom of the substrate and one of the film.", "interface_dipole_eV": "How far joining raises the film's levels against the substrate's, from where a common vacuum level puts them."}, "search": ["the learned potential PET-MAD, with D3's dispersion, relaxed 32 placings, and has a work of separation of 0.35 J/m² for this one", "BaGeF₆ ends, before relaxing and in one cell of its face, in F, F₂ at 1.1 Å, BaGe at 1.6 Å, F₂ at 2.2 Å (the cut goes through a plane of F₂, and leaves it partly filled, with F)", "CdSe ends, before relaxing and in one cell of its face, in CdSe, CdSe at 2.2 Å"], "other_endings": [], "bonding": "shortest distance across 2.32 Å (Cd–F, the film's atom first); contacts within 1.17 times their covalent radii and 0.7 Å of both atoms' shortest: Cd–F 1.0 per nm² at 2.32 Å, Se–Ba 2.9 per nm² at 3.52–3.68 Å, Cd–Ba 1.0 per nm² at 4.10 Å", "structure": {"cell_A": [[4.812, 7.271, 0.0], [-9.624, 7.271, 0.0], [0.0, 0.0, 56.0]], "symbols": "F F F Ba Ge F F F F F F Ba Ge F F F F F F Ba Ge F F F F F F Ba Ge F F F F F F Ba Ge F F F F F F Ba Ge F F F F F F Ba Ge F F F F F F Ba Ge F F F F F F Ba Ge F F F F F F Ba Ge F F F F F F Ba Ge F F F F F F Ba Ge F F F F F F Ba Ge F F F F F F Ba Ge F F F F F F Ba Ge F F F F F F Ba Ge F F F F F F Ba Ge F F F F F F Ba Ge F F F Cd Se Cd Se Cd Se Cd Se Cd Se Cd Se Cd Se Cd Se Cd Se Cd Se Cd Se Cd Se Cd Se Cd Se Cd Se Cd Se Cd Se Cd Se Cd Se Cd Se Cd Se Cd Se Cd Se Cd Se Cd Se Cd Se Cd Se Cd Se Cd Se Cd Se Cd Se Cd Se Cd Se Cd Se Cd Se Cd Se Cd Se Cd Se Cd Se Cd Se Cd Se Cd Se Cd Se Cd Se", "substrate_atoms": 144, "positions_from_the_learned_potential_A": [[-1.83, 7.27, 6.94], [-4.73, 8.63, 7.99], [-4.73, 13.16, 7.99], [-3.36, 10.9, 8.71], [-0.99, 7.27, 8.47], [-6.97, 6.01, 9.18], [-2.16, 8.52, 9.17], [-1.01, 10.9, 10.02], [-0.25, 7.27, 10.14], [-3.97, 12.14, 11.1], [-3.97, 9.66, 11.1], [-2.71, 7.27, 11.61], [-0.31, 10.91, 11.7], [-1.47, 9.66, 12.26], [-6.29, 4.88, 12.25], [-0.37, 7.27, 13.12], [-4.39, 10.91, 13.34], [-3.29, 8.52, 14.18], [-3.29, 13.29, 14.18], [-2.04, 10.91, 14.77], [-4.45, 7.27, 14.77], [-5.61, 6.02, 15.36], [-0.8, 8.52, 15.36], [-4.5, 10.91, 16.2], [-3.71, 7.27, 16.42], [-2.61, 12.16, 17.26], [-2.61, 9.65, 17.26], [-1.36, 7.27, 17.85], [-3.77, 10.91, 17.85], [-0.11, 9.65, 18.44], [-4.93, 4.89, 18.44], [-3.82, 7.27, 19.28], [-3.03, 10.91, 19.5], [-1.91, 8.5, 20.35], [-6.76, 6.01, 20.36], [-0.68, 10.93, 20.97], [-3.08, 7.27, 20.92], [-4.3, 13.29, 21.5], [-4.21, 8.52, 21.51], [-3.06, 10.98, 22.38], [-2.35, 7.29, 22.59], [-5.99, 4.9, 23.48], [-1.23, 9.69, 23.56], [-4.88, 7.37, 23.97], [-2.43, 10.99, 24.08], [-3.61, 9.72, 24.51], [-3.5, 12.37, 24.54], [-1.75, 11.07, 25.7], [-6.64, 7.27, 6.94], [0.08, 1.36, 7.99], [0.08, 5.89, 7.99], [1.46, 3.63, 8.71], [-5.81, 7.27, 8.47], [2.65, 6.01, 9.18], [-6.97, 8.52, 9.17], [-5.83, 10.9, 10.02], [-5.06, 7.27, 10.14], [0.84, 4.87, 11.1], [0.85, 2.39, 11.1], [-7.52, 7.27, 11.61], [-5.12, 10.91, 11.7], [-6.29, 9.66, 12.26], [-6.29, 12.15, 12.25], [-5.18, 7.27, 13.12], [0.42, 3.64, 13.34], [-8.1, 8.52, 14.18], [1.52, 6.02, 14.18], [-6.85, 10.91, 14.77], [-9.26, 7.27, 14.77], [-5.61, 13.29, 15.36], [-5.61, 8.52, 15.36], [0.31, 3.64, 16.2], [-8.52, 7.27, 16.42], [2.2, 4.89, 17.26], [-7.42, 9.65, 17.26], [-6.17, 7.27, 17.85], [1.04, 3.64, 17.85], [-4.93, 9.65, 18.44], [-4.93, 12.16, 18.44], [-8.63, 7.27, 19.28], [1.78, 3.64, 19.5], [-6.76, 8.5, 20.39], [2.84, 6.04, 20.43], [-5.47, 10.92, 20.86], [-7.93, 7.26, 20.93], [0.5, 6.05, 21.54], [0.53, 1.22, 21.54], [1.67, 3.68, 22.29], [-7.23, 7.19, 22.6], [-6.05, 12.03, 23.5], [-6.02, 9.58, 23.05], [4.66, 7.18, 23.95], [-7.19, 10.68, 23.91], [-8.23, 9.26, 24.22], [1.34, 4.55, 24.7], [-6.26, 10.23, 25.4], [2.99, 7.27, 6.94], [0.08, 8.63, 7.99], [-4.73, 5.89, 7.99], [-3.36, 3.63, 8.71], [3.82, 7.27, 8.47], [-2.16, 6.01, 9.18], [2.65, 8.52, 9.17], [-1.01, 3.63, 10.02], [4.56, 7.27, 10.14], [-3.97, 4.87, 11.1], [0.85, 9.66, 11.1], [2.1, 7.27, 11.61], [-0.31, 3.63, 11.7], [-1.47, 2.39, 12.26], [-1.47, 4.88, 12.25], [4.44, 7.27, 13.12], [-4.39, 3.64, 13.34], [1.52, 8.52, 14.18], [-3.29, 6.02, 14.18], [-2.04, 3.64, 14.77], [0.36, 7.27, 14.77], [-0.8, 6.02, 15.36], [-0.8, 1.25, 15.36], [-4.5, 3.64, 16.2], [1.1, 7.27, 16.42], [-2.61, 4.89, 17.26], [-2.61, 2.38, 17.26], [3.45, 7.27, 17.85], [-3.77, 3.64, 17.85], [-0.11, 2.38, 18.44], [-0.11, 4.89, 18.44], [0.99, 7.27, 19.28], [-3.03, 3.64, 19.5], [2.84, 8.53, 20.43], [-1.94, 6.01, 20.37], [-0.69, 3.62, 20.94], [1.66, 7.28, 20.94], [-4.23, 6.03, 21.55], [0.51, 8.52, 21.54], [-3.06, 3.49, 22.62], [2.33, 7.29, 22.66], [-1.08, 4.82, 23.4], [-1.3, 2.36, 23.98], [-0.11, 7.26, 23.97], [-2.34, 3.79, 24.25], [-3.56, 2.71, 25.07], [-3.34, 5.27, 24.41], [-1.58, 4.21, 25.83], [-2.16, 6.52, 48.33], [-4.37, 5.36, 49.06], [-5.44, 6.18, 46.81], [-5.48, 8.85, 46.65], [-1.83, 6.22, 44.49], [-4.29, 5.24, 44.57], [-5.42, 6.18, 42.37], [-5.47, 8.84, 42.37], [-1.82, 6.18, 40.2], [-4.27, 5.2, 40.2], [-5.42, 6.18, 38.03], [-5.47, 8.84, 38.03], [-1.82, 6.18, 35.86], [-4.27, 5.2, 35.85], [-5.42, 6.18, 33.68], [-5.47, 8.84, 33.68], [-1.81, 6.21, 31.52], [-4.26, 5.25, 31.54], [-5.53, 6.3, 29.45], [-5.53, 8.97, 29.28], [-2.06, 5.82, 27.65], [-4.55, 5.56, 27.18], [-6.98, 10.16, 48.33], [0.44, 1.72, 49.06], [-0.62, 2.55, 46.81], [-0.66, 5.22, 46.65], [-6.65, 9.85, 44.49], [0.52, 1.6, 44.57], [-0.61, 2.54, 42.37], [-0.66, 5.2, 42.37], [-6.63, 9.81, 40.2], [0.55, 1.57, 40.2], [-0.61, 2.54, 38.03], [-0.66, 5.2, 38.03], [-6.63, 9.81, 35.86], [0.55, 1.57, 35.85], [-0.61, 2.54, 33.68], [-0.66, 5.2, 33.68], [-6.61, 9.88, 31.5], [0.58, 1.51, 31.55], [-0.67, 2.37, 29.36], [-0.52, 5.04, 29.54], [-7.05, 10.36, 27.55], [0.48, 1.56, 27.16], [0.24, 10.16, 48.33], [-1.96, 8.99, 49.06], [-3.03, 9.82, 46.81], [-3.07, 12.49, 46.65], [0.57, 9.85, 44.49], [-1.88, 8.87, 44.57], [-3.02, 9.81, 42.37], [-3.06, 12.47, 42.37], [0.59, 9.81, 40.2], [-1.86, 8.84, 40.2], [-3.02, 9.81, 38.03], [-3.06, 12.47, 38.03], [0.59, 9.81, 35.86], [-1.86, 8.84, 35.85], [-3.02, 9.81, 33.68], [-3.06, 12.47, 33.68], [0.56, 9.84, 31.51], [-1.9, 8.84, 31.46], [-2.94, 9.45, 29.04], [-2.98, 12.2, 29.51], [0.09, 10.24, 27.18], [-1.73, 8.35, 26.96], [-4.57, 13.79, 48.33], [2.85, 5.36, 49.06], [1.78, 6.18, 46.81], [1.74, 8.85, 46.65], [-4.24, 13.49, 44.49], [2.93, 5.24, 44.57], [1.79, 6.18, 42.37], [1.75, 8.84, 42.37], [-4.22, 13.45, 40.2], [2.95, 5.2, 40.2], [1.79, 6.18, 38.03], [1.75, 8.84, 38.03], [-4.22, 13.45, 35.86], [2.95, 5.2, 35.85], [1.79, 6.18, 33.68], [1.75, 8.84, 33.68], [-4.26, 13.38, 31.53], [2.88, 5.28, 31.46], [1.72, 6.45, 29.27], [1.58, 9.09, 29.22], [-4.39, 13.64, 27.95], [2.89, 5.65, 27.11]], "relaxed_positions_A": [[-1.83, 7.27, 6.94], [-4.73, 8.63, 7.99], [-4.73, 13.16, 7.99], [-3.36, 10.9, 8.71], [-0.99, 7.27, 8.47], [-6.97, 6.01, 9.18], [-2.16, 8.52, 9.17], [-1.01, 10.9, 10.02], [-0.25, 7.27, 10.14], [-3.97, 12.14, 11.1], [-3.97, 9.66, 11.1], [-2.71, 7.27, 11.61], [-0.31, 10.91, 11.7], [-1.47, 9.66, 12.26], [-6.29, 4.88, 12.25], [-0.37, 7.27, 13.12], [-4.39, 10.91, 13.34], [-3.29, 8.52, 14.18], [-3.29, 13.29, 14.18], [-2.04, 10.91, 14.77], [-4.45, 7.27, 14.77], [-5.61, 6.02, 15.36], [-0.8, 8.52, 15.36], [-4.5, 10.91, 16.2], [-3.71, 7.27, 16.42], [-2.61, 12.16, 17.26], [-2.61, 9.65, 17.26], [-1.36, 7.27, 17.85], [-3.77, 10.91, 17.85], [-0.11, 9.65, 18.44], [-4.93, 4.89, 18.44], [-3.82, 7.27, 19.28], [-3.03, 10.91, 19.5], [-1.92, 8.51, 20.33], [-6.77, 6.01, 20.36], [-0.67, 10.93, 21.0], [-3.09, 7.28, 20.92], [-4.3, 13.3, 21.49], [-4.21, 8.54, 21.49], [-3.06, 10.99, 22.34], [-2.35, 7.3, 22.59], [-6.0, 4.91, 23.44], [-1.24, 9.68, 23.5], [-4.89, 7.38, 23.98], [-2.44, 10.99, 24.04], [-3.62, 9.72, 24.46], [-3.51, 12.37, 24.49], [-1.75, 11.04, 25.66], [-6.64, 7.27, 6.94], [0.08, 1.36, 7.99], [0.08, 5.89, 7.99], [1.46, 3.63, 8.71], [-5.81, 7.27, 8.47], [2.65, 6.01, 9.18], [-6.97, 8.52, 9.17], [-5.83, 10.9, 10.02], [-5.06, 7.27, 10.14], [0.84, 4.87, 11.1], [0.85, 2.39, 11.1], [-7.52, 7.27, 11.61], [-5.12, 10.91, 11.7], [-6.29, 9.66, 12.26], [-6.29, 12.15, 12.25], [-5.18, 7.27, 13.12], [0.42, 3.64, 13.34], [-8.1, 8.52, 14.18], [1.52, 6.02, 14.18], [-6.85, 10.91, 14.77], [-9.26, 7.27, 14.77], [-5.61, 13.29, 15.36], [-5.61, 8.52, 15.36], [0.31, 3.64, 16.2], [-8.52, 7.27, 16.42], [2.2, 4.89, 17.26], [-7.42, 9.65, 17.26], [-6.17, 7.27, 17.85], [1.04, 3.64, 17.85], [-4.93, 9.65, 18.44], [-4.93, 12.16, 18.44], [-8.63, 7.27, 19.28], [1.78, 3.64, 19.5], [-6.76, 8.5, 20.37], [2.85, 6.04, 20.4], [-5.46, 10.93, 20.88], [-7.92, 7.26, 20.93], [0.5, 6.04, 21.51], [0.53, 1.23, 21.52], [1.68, 3.7, 22.24], [-7.23, 7.2, 22.6], [-6.03, 12.03, 23.45], [-6.07, 9.57, 23.03], [4.66, 7.2, 23.97], [-7.22, 10.72, 23.88], [-8.3, 9.33, 24.16], [1.32, 4.64, 24.6], [-6.29, 10.28, 25.36], [2.99, 7.27, 6.94], [0.08, 8.63, 7.99], [-4.73, 5.89, 7.99], [-3.36, 3.63, 8.71], [3.82, 7.27, 8.47], [-2.16, 6.01, 9.18], [2.65, 8.52, 9.17], [-1.01, 3.63, 10.02], [4.56, 7.27, 10.14], [-3.97, 4.87, 11.1], [0.85, 9.66, 11.1], [2.1, 7.27, 11.61], [-0.31, 3.63, 11.7], [-1.47, 2.39, 12.26], [-1.47, 4.88, 12.25], [4.44, 7.27, 13.12], [-4.39, 3.64, 13.34], [1.52, 8.52, 14.18], [-3.29, 6.02, 14.18], [-2.04, 3.64, 14.77], [0.36, 7.27, 14.77], [-0.8, 6.02, 15.36], [-0.8, 1.25, 15.36], [-4.5, 3.64, 16.2], [1.1, 7.27, 16.42], [-2.61, 4.89, 17.26], [-2.61, 2.38, 17.26], [3.45, 7.27, 17.85], [-3.77, 3.64, 17.85], [-0.11, 2.38, 18.44], [-0.11, 4.89, 18.44], [0.99, 7.27, 19.28], [-3.03, 3.64, 19.5], [2.85, 8.52, 20.42], [-1.95, 6.01, 20.35], [-0.69, 3.62, 20.96], [1.67, 7.27, 20.94], [-4.24, 6.05, 21.54], [0.52, 8.51, 21.54], [-3.1, 3.52, 22.54], [2.35, 7.27, 22.64], [-1.1, 4.83, 23.35], [-1.33, 2.38, 23.84], [-0.11, 7.24, 23.97], [-2.37, 3.8, 24.18], [-3.58, 2.69, 24.97], [-3.36, 5.28, 24.35], [-1.59, 4.17, 25.75], [-2.15, 6.48, 48.3], [-4.35, 5.31, 49.02], [-5.42, 6.14, 46.78], [-5.46, 8.81, 46.62], [-1.82, 6.18, 44.46], [-4.27, 5.2, 44.54], [-5.41, 6.13, 42.34], [-5.45, 8.8, 42.34], [-1.8, 6.13, 40.17], [-4.25, 5.16, 40.16], [-5.41, 6.13, 37.99], [-5.45, 8.8, 37.99], [-1.8, 6.13, 35.82], [-4.25, 5.16, 35.82], [-5.41, 6.13, 33.65], [-5.45, 8.8, 33.65], [-1.78, 6.17, 31.51], [-4.24, 5.22, 31.49], [-5.5, 6.27, 29.41], [-5.5, 8.93, 29.24], [-2.05, 5.81, 27.65], [-4.53, 5.5, 27.12], [-6.96, 10.12, 48.3], [0.46, 1.68, 49.02], [-0.61, 2.51, 46.78], [-0.65, 5.18, 46.62], [-6.63, 9.81, 44.46], [0.54, 1.56, 44.54], [-0.59, 2.5, 42.34], [-0.64, 5.16, 42.34], [-6.61, 9.77, 40.17], [0.56, 1.53, 40.16], [-0.59, 2.5, 37.99], [-0.64, 5.16, 37.99], [-6.61, 9.77, 35.82], [0.56, 1.53, 35.82], [-0.59, 2.5, 33.65], [-0.64, 5.16, 33.65], [-6.59, 9.83, 31.49], [0.6, 1.46, 31.5], [-0.64, 2.34, 29.32], [-0.49, 5.0, 29.5], [-7.03, 10.35, 27.56], [0.52, 1.53, 27.11], [0.26, 10.12, 48.3], [-1.94, 8.95, 49.02], [-3.01, 9.78, 46.78], [-3.05, 12.45, 46.62], [0.59, 9.81, 44.46], [-1.87, 8.83, 44.54], [-3.0, 9.77, 42.34], [-3.04, 12.43, 42.34], [0.61, 9.77, 40.17], [-1.84, 8.8, 40.16], [-3.0, 9.77, 37.99], [-3.04, 12.43, 37.99], [0.61, 9.77, 35.82], [-1.84, 8.8, 35.82], [-3.0, 9.77, 33.65], [-3.04, 12.43, 33.65], [0.57, 9.82, 31.5], [-1.88, 8.8, 31.42], [-2.91, 9.45, 29.01], [-2.96, 12.17, 29.48], [0.13, 10.19, 27.18], [-1.72, 8.32, 26.91], [-4.55, 13.75, 48.3], [2.87, 5.31, 49.02], [1.8, 6.14, 46.78], [1.76, 8.81, 46.62], [-4.22, 13.45, 44.46], [2.95, 5.2, 44.54], [1.81, 6.13, 42.34], [1.77, 8.8, 42.34], [-4.2, 13.4, 40.17], [2.97, 5.16, 40.16], [1.81, 6.13, 37.99], [1.77, 8.8, 37.99], [-4.2, 13.4, 35.82], [2.97, 5.16, 35.82], [1.81, 6.13, 33.65], [1.77, 8.8, 33.65], [-4.24, 13.35, 31.52], [2.9, 5.23, 31.42], [1.75, 6.42, 29.28], [1.61, 9.05, 29.2], [-4.36, 13.62, 27.93], [2.92, 5.63, 27.08]], "largest_force_eV_per_A": 0.235}, "notes_on_the_results": {"warnings": ["BaGeF₆'s bare levels, and so the dipole, are those of its partly filled plane, and may be far from a real surface's. So may the line-up, where the crystals hardly bond."]}, "run_times": ["structure search with the learned potential PET-MAD and D3 (232 atoms): 1,146 s on 16 vCPUs (AMD EPYC).", "r²SCAN+rVV10 potentials and edges of a bulk crystal in our DFT code, 2 runs (2 to 8 atoms): 5 to 6 s each on 16 vCPUs (AMD EPYC, Intel Xeon).", "HSE06 band edges of a bulk crystal in our DFT code, 2 runs (2 to 8 atoms): 10 to 11 s each on 16 vCPUs (Intel Xeon).", "r²SCAN+rVV10 relaxation of a slab in our DFT code, 3 runs (88 to 232 atoms): 88 to 2,439 s each on 16 vCPUs (AMD EPYC, Intel Xeon).", "r²SCAN+rVV10 single point of a slab in our DFT code (232 atoms): 490 s on 60 vCPUs (Intel Xeon).", "r²SCAN+rVV10 single point of a slab in our DFT code, 2 runs (88 to 144 atoms): 111 to 146 s each on 16 vCPUs (AMD EPYC, Intel Xeon)."]}